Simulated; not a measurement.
{"formula": "BaNb2O4", "space_group": "Pbcm", "property": "elastic stiffness", "method": {"name": "r²SCAN, from the stresses under strains of about 1% with the atoms relaxed, at 0 K", "program": "dft", "known_error": "In our tests of r²SCAN on semiconductors and insulators without moments, the bulk modulus was typically 6% from the measured one (167 crystals), and the shear modulus 4%, mostly too high (57)."}, "notes": ["The constants are the independent ones, in Voigt's notation, with x along a and y in the plane of a and b.", "The first three moduli are a polycrystal's, as Hill's means of Reuss's and Voigt's bounds, and they give the sound speeds and the Debye temperature. The hydrostatic bulk modulus is a single crystal's, in the limit of zero pressure. The minimum conductivity is Cahill's estimate of what vibrations alone would carry in the same solid fully disordered, at high temperature, and isn't the crystal's.", "An elastically stable crystal can still have unstable vibrations."], "caution": "Some of these results are doubtful; see the notes after them.", "values": {"bulk_modulus_GPa": 153, "shear_modulus_GPa": 65.7, "young_modulus_GPa": 172, "poisson_ratio": 0.31, "elastically_stable": true, "elastic_constants_GPa": {"C11": 321, "C12": 59.6, "C13": 108, "C22": 309, "C23": 52.3, "C33": 315, "C44": 17.9, "C55": 110, "C66": 46.0}, "density_g_per_cm3": 6.42, "hydrostatic_bulk_modulus_GPa": 153, "bulk_modulus_bounds_GPa": [153, 154], "shear_modulus_bounds_GPa": [48.2, 83.1], "universal_anisotropy_index": 3.6, "bulk_over_shear_modulus": 2.33, "young_moduli_along_x_y_z_GPa": [279, 294, 276], "linear_compressibilities_along_x_y_z_per_TPa": [1.95, 2.51, 2.09], "longitudinal_sound_speed_km_per_s": 6.13, "transverse_sound_speed_km_per_s": 3.2, "mean_sound_speed_km_per_s": 3.58, "debye_temperature_K": 439, "minimum_lattice_thermal_conductivity_W_per_m_K": 1.2}, "structure": {"cell": {"a": 5.12, "b": 13.248, "c": 5.907}, "sites": [["Ba", "4d", 0.2085, 0.0038, 0.25], ["Nb", "4c", 0.3481, 0.25, 0], ["Nb", "4d", 0.1533, 0.748, 0.25], ["O", "4d", 0.4815, 0.6519, 0.25], ["O", "4d", 0.4882, 0.8451, 0.25], ["O", "8e", 0.0127, 0.1513, 0.5045]], "relaxed_in": "r²SCAN", "starting_structure": "a guess, made by putting other elements into another crystal's structure, and relaxing or resizing it with learned potentials"}, "ground_state": {"method": "r²SCAN", "program": "dft", "energy_above_hull_meV_per_atom": 44, "magnetic_order": "none"}, "notes_on_the_results": {"notes": ["The crystal is so anisotropic that its polycrystal's shear modulus, and what follows from that, is only a rough guide.", "The remaining notes are on the crystal's structure and ground state.", "At its size, the gap in r²SCAN is typically 20 to 40% too narrow, by our tests, and can be under half the real one."]}, "run_times": {"this_property": ["r²SCAN relaxation in a fixed cell for the elastic constants, 7 runs (28 atoms, 144 k-points): from 19 s (1 step) to 64 s (5 steps) on 16 vCPUs (AMD EPYC), summing to 5.6 min."]}}